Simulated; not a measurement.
{"film": "amorphous In–Ga oxide (In:Ga = 3:1)", "defect": "one added O", "series": "Added O atoms in amorphous In–Ga oxide (In:Ga = 3:1), from site to site", "method": "Plane-wave PAW DFT in our DFT code, at the one k-point (¼, ¼, ¼) and at the film's own fixed lattice. r²SCAN found the structures, with the middle of a smooth cutoff at 330 eV in the searches and then at 540 eV. HSE06, DD-PBE0 and HISS are single points at those structures, at 510 eV. DD-PBE0 has 1/ε∞ = 0.255 of exact exchange, by the film's calculated ε∞, and HISS is a double range-separated hybrid. An even number of electrons was relaxed without spin, and then tested for a lower magnetic state in r²SCAN, but in the hybrids only at a peroxide's saddles with a narrow gap. \"HSE06, relaxed\" is no single point, but has each structure converged again in HSE06. At each charge DFT relaxed starting structures about the site. Where a first round of those gave a form of the wanted sort, with an even number of electrons, a learned potential proposed more. The lowest form of that sort was taken, which needn't be the lowest in the cell. Where hops were searched, it then settled, step by step, into any lower minimum that it reaches with its charge kept, either over less than 0.2 eV or, if that minimum is no hop away, by a way no higher than its lowest hop. The film wasn't annealed about it. At −2 the added O is an oxide ion like the rest, and is taken to be the one that is left over when all O are matched to the perfect film's sites by the least movement. At 0 two O are bonded, as a peroxide. The first starts lay within about 3.5 Å of the chosen O, and were followed wherever they relaxed to. The charge −1, which has one hole within 4.2 Å of the added O, was searched from their forms. A single hole counts as trapped if two atoms have at least 0.45 of its spin in r²SCAN, by Hirshfeld's moments. r²SCAN tends to spread a hole, and to distort the film too little about it. It may find none where a hybrid would, and the hybrids' single points may bind one too weakly. That, or a missed form, would make the correlation energy U too low. So a hole was also relaxed in HSE06 directly, with the metals pushed back from one O near the defect, and the spin set there. It began from r²SCAN's lowest minimum, or from the form with no hole, and r²SCAN's starts may include its result. In \"HSE06, relaxed\", levels and comparisons between sites take the lower of the two forms, unless that hole went over 4.2 Å away. Where it's over 0.1 eV the lower, those comparisons leave out the other methods' values that involve this charge, as a film's means always do. They leave out those values in every method where HSE06's hole didn't stay at the defect, and r²SCAN's lies over 0.2 eV above one that spread or went elsewhere. A hop moves the defect by over 1.5 Å, or changes which anions are bonded to each other. It keeps its charge all the way, and in r²SCAN has a barrier back of at least 0.15 eV. Ways on which the charge leaves for a band weren't aimed at, and don't count. An oxide ion often moves by pushing on the next, so any O within 3 Å of it may make that move. But where the spare's own place moves no more than 1.5 Å, it's called a rearrangement, and isn't ranked among the ion's hops. A peroxide's paths were searched without spin, so a lower one on which its two holes part would be missed. A hop's barrier is r²SCAN's highest saddle over the start, with no zero-point energy or correction for images. Where it has several, those within 0.1 eV of that one were tested too, and some lower ones, as where its prefactor is large. So was every saddle at which a peroxide's bond is over 1.6 Å long, or shared with a third O, as the hybrids raise those. Its rate adds the waiting time over any of them that lengthens the wait by a quarter or more in some method. An untested one may still be the slowest. A rate is along that one way, and counts no time in any minimum but the start. A hop's end may fall further. A single hop may be undone, so these aren't the activation energies of diffusion. Climbing-image nudged elastic bands (NEBs) ran towards the likeliest neighbouring minima. A saddle was sought at each hump, and any that converged was relaxed down both sides, until saddles, or NEBs with no hump, joined the two ends, or a few rounds had run. The lowest hops found are given, with each sort of end in turn. Rates are from harmonic transition-state theory with quantum modes and no thermal expansion, times Skodje and Truhlar's tunnelling factor for a parabolic barrier. A prefactor is one saddle's rate divided by exp(−barrier/kT), so it includes the zero-point energy, which the barrier leaves out. Every method's rate has r²SCAN's prefactor, in which any other mode within 15 cm⁻¹ of zero counts as 15. The modes are the whole cell's, at the lower cutoff. Structures and charges are r²SCAN's. A way that was still unjoined after a few rounds of NEBs was dropped, unless those put it under every joined hop, in which case more were run. In, Ga and Zn count as bonded to O, F or N within 2.65, 2.35 and 2.5 Å, and to Cl within 0.35 more. Two anions are bonded within 2.1 Å, or 2.3 with Cl. A metal's count of O leaves out an added O₂. Its bond to O is broken or made if it passes that length by 0.15 Å on both sides.", "film's_making": "The film is modelled by 8 cubic, periodic and stoichiometric cells of 180 atoms, with no surface and no hydrogen of their own. A learned potential cooled each from a melt, at 10 K/ps from 1,900 to 700 K, at no pressure. r²SCAN relaxed the cells to zero pressure, though a cube keeps a shear stress of about 1 GPa, and aged them: it put a vacancy (neutral, and +2) or a proton at each O, or a hydride beside each metal atom, relaxed, undid that and relaxed again, and kept any form that was over 0.04 eV lower with no O–O or metal–metal bond. A wider search can still find lower ones. A sputtered or ALD film isn't made so, and its structure may differ.", "known_errors": "At 14 sites of seven such defects in two compositions, r²SCAN's search was repeated with about twice the starts and paths. Two, of F and Cl in an O's place, found lower starts and hadn't ended. Of the others' 14 lowest barriers, eight stayed within 0.05 eV, and six fell, by 3 to 23%, so a lower hop is often missed. Converged again in cells four times as large, in r²SCAN at the lower cutoff, 13 barriers moved by 0.06 eV (root mean square; 4% of their mean), and one of them by about 20%. Another, which moves 26 atoms, didn't converge there. At the same structures, 94 r²SCAN barriers, none of them O₂'s, differed in VASP by 0.05 eV (root mean square; 4% of their mean), and the oxide ion's by 9%. Against the RPA at the same structures, 131 barriers of F, Cl, N₂ and the oxide ion differed by 8% in r²SCAN, 4% in HSE06, 5% in DD-PBE0 and 14% in HISS (root mean squares, over their mean of 1.3 eV). But 31 of a peroxide were on average 5% under the RPA's in r²SCAN, and 28% over it in HSE06, 33% in DD-PBE0 and 55% in HISS. These defects' prefactors weren't tested, and nor was the harmonic approximation.", "lab_check": "We know of no measured barrier or rate that is surely this defect's, so these values are unchecked.", "cell": {"atoms": "In54 Ga18 O108", "side_Å": 13.35, "film's_density_g/cm³": 6.51}, "site": "cell 3, site 142, an O that was chosen at random, apart from its cell's others", "charges": [{"charge": "−2", "start": {"it_is": "an oxide ion", "its_anions": [{"atom": "O", "its_metals_(and_how_many_O_each_has)": "Ga at 1.88 Å (5 O), Ga at 1.89 Å (5 O), In at 2.05 Å (6 O)", "Bader_charge_e": -1.31}]}, "other_charges'_lowest_forms,_with_electrons_at_the_conduction_edge": {"0": {"away_Å": 4.7, "over_this_start,_with_that_move_but_no_barrier_eV": {"r²SCAN": 0.85, "HSE06": 0.92, "DD-PBE0": 1.56, "HISS": 1.63, "HSE06, relaxed": 0.98}}, "−1": {"away_Å": 0.2, "over_this_start,_with_that_move_but_no_barrier_eV": {"r²SCAN": 0.54, "HSE06": 0.85, "DD-PBE0": 1.18, "HISS": 1.33, "HSE06, relaxed": 0.89}}}, "search": "22 relaxations at neighbouring places, 13 NEBs and 13 saddles, some of which may be the same", "hops": [{"hop": "the spare oxide ion moves on", "the_spare's_place_moves,_whichever_O_takes_it,_by_Å": 4.69, "saddles_on_the_way": 1, "film's_change": {"furthest_move": "O by 1.92 Å", "move_over_0.5_Å": "7 O and 1 In", "bonds_broken": "10 In–O and 1 Ga–O", "bonds_made": "9 In–O and 2 Ga–O"}, "saddle": {"its_unstable_mode_moves_most": "O", "moving_O's_metals": "In at 2.06 Å (6 O), In at 2.23 Å (6 O)", "atoms_within_3.5_Å_of_the_moving_O_xyz": "O 0.00 0.00 0.00; In 1.59 -0.51 -1.21; In -0.67 1.82 -1.11; Ga 0.37 -1.38 1.87; Ga 1.62 1.62 1.14; In -1.36 -2.15 -0.80; O 1.72 -0.04 2.08; O 0.34 -2.64 0.49; O 0.10 2.61 0.91; O -1.32 -0.72 -2.34; O -2.64 1.20 -0.25; O 0.99 1.31 -2.42; O -1.21 -0.92 2.69; O 2.84 1.28 -0.24; In -2.77 0.00 1.51; O 1.02 -2.11 -2.48; O -2.80 -1.92 0.67", "imaginary_wavenumber_cm⁻¹": 90}, "end": {"it_is": "an oxide ion", "its_anions": [{"atom": "O", "its_metals_(and_how_many_O_each_has)": "Ga at 1.92 Å (5 O), In at 2.06 Å (5 O), In at 2.10 Å (6 O)", "Bader_charge_e": -1.26}]}, "end_over_the_start_eV": {"r²SCAN": -0.2, "HSE06": -0.27, "DD-PBE0": -0.27, "HISS": -0.29, "HSE06, relaxed": -0.28}, "barrier_eV": {"r²SCAN": 0.24, "HSE06": 0.32, "DD-PBE0": 0.32, "HISS": 0.47, "HSE06, relaxed": 0.31}, "barrier's_range_across_methods": {"eV": 0.23, "percent_of_their_mean": 68}, "zero-point_change_eV": -0.04, "rates": {"100 °C": {"prefactor_THz": 160.0, "log10_of_the_rate_per_second": {"r²SCAN": 10.9, "HSE06": 9.9, "DD-PBE0": 9.9, "HISS": 7.9, "HSE06, relaxed": 10.0}, "range_in_decades": 3.1}, "250 °C": {"prefactor_THz": 140.0, "log10_of_the_rate_per_second": {"r²SCAN": 11.8, "HSE06": 11.1, "DD-PBE0": 11.1, "HISS": 9.6, "HSE06, relaxed": 11.1}, "range_in_decades": 2.2}, "400 °C": {"prefactor_THz": 130.0, "log10_of_the_rate_per_second": {"r²SCAN": 12.3, "HSE06": 11.7, "DD-PBE0": 11.7, "HISS": 10.6, "HSE06, relaxed": 11.8}, "range_in_decades": 1.7}}}, {"hop": "the spare oxide ion moves on", "the_spare's_place_moves,_whichever_O_takes_it,_by_Å": 3.43, "saddles_on_the_way": 1, "film's_change": {"furthest_move": "O by 1.53 Å", "move_over_0.5_Å": "4 O, 1 Ga and 1 In", "bonds_broken": "4 In–O and 1 Ga–O", "bonds_made": "3 In–O"}, "saddle": {"its_unstable_mode_moves_most": "O", "moving_O's_metals": "Ga at 1.81 Å (4 O), In at 2.08 Å (6 O)", "atoms_within_3.5_Å_of_the_moving_O_xyz": "O 0.00 0.00 0.00; Ga 1.49 -0.76 -0.67; In -1.67 0.29 -1.20; Ga 0.57 -1.35 2.19; O 1.72 -1.88 0.77; O -1.74 2.19 -0.26; O -2.68 -0.72 0.57; O -0.80 -0.17 2.79; In -1.57 -2.53 0.04; O -1.60 -1.68 -1.90; O 1.31 -1.02 -2.50; O 2.97 0.43 -0.59; In 0.15 3.06 -0.04; O 1.91 0.13 2.53; In -2.49 0.99 1.86; O 1.62 2.64 1.39; O 1.25 2.55 -1.92", "imaginary_wavenumber_cm⁻¹": 101}, "end": {"it_is": "an oxide ion", "its_anions": [{"atom": "O", "its_metals_(and_how_many_O_each_has)": "Ga at 1.81 Å (4 O), In at 2.13 Å (6 O), In at 2.20 Å (6 O)", "Bader_charge_e": -1.32}]}, "end_over_the_start_eV": {"r²SCAN": -0.12, "HSE06": -0.22, "DD-PBE0": -0.22, "HISS": -0.36, "HSE06, relaxed": -0.22}, "barrier_eV": {"r²SCAN": 0.3, "HSE06": 0.25, "DD-PBE0": 0.24, "HISS": 0.19, "HSE06, relaxed": 0.24}, "barrier's_range_across_methods": {"eV": 0.11, "percent_of_their_mean": 45}, "zero-point_change_eV": 0.02, "rates": {"100 °C": {"prefactor_THz": 1.1, "log10_of_the_rate_per_second": {"r²SCAN": 8.1, "HSE06": 8.7, "DD-PBE0": 8.7, "HISS": 9.5, "HSE06, relaxed": 8.8}, "range_in_decades": 1.5}, "250 °C": {"prefactor_THz": 1.3, "log10_of_the_rate_per_second": {"r²SCAN": 9.3, "HSE06": 9.7, "DD-PBE0": 9.8, "HISS": 10.3, "HSE06, relaxed": 9.8}, "range_in_decades": 1.0}, "400 °C": {"prefactor_THz": 1.4, "log10_of_the_rate_per_second": {"r²SCAN": 9.9, "HSE06": 10.3, "DD-PBE0": 10.3, "HISS": 10.7, "HSE06, relaxed": 10.4}, "range_in_decades": 0.8}}}], "barriers_of_the_other_hops_that_were_found,_in_r²SCAN_at_the_lower_cutoff_eV": [1.08, 1.83], "notes": ["r²SCAN's search also met a minimum 0.32 eV under the start, with the defect 4.7 Å away and 6 of the atoms moved by over 0.5 Å."]}, {"charge": "0", "start": {"it_is": "a peroxide ion", "bonds": ["O–O at 1.490 Å"], "its_anions": [{"atom": "O", "its_metals_(and_how_many_O_each_has)": "Ga at 1.95 Å (4 O), In at 2.22 Å (6 O)", "Bader_charge_e": -0.7}, {"atom": "O", "its_metals_(and_how_many_O_each_has)": "Ga at 1.93 Å (4 O), In at 2.33 Å (7 O)", "Bader_charge_e": -0.73}]}, "other_charges'_lowest_forms,_with_electrons_at_the_conduction_edge": {"−1": {"away_Å": 4.7, "over_this_start,_with_that_move_but_no_barrier_eV": {"r²SCAN": -0.3, "HSE06": -0.07, "DD-PBE0": -0.38, "HISS": -0.3, "HSE06, relaxed": -0.09}}, "−2": {"away_Å": 4.7, "over_this_start,_with_that_move_but_no_barrier_eV": {"r²SCAN": -0.85, "HSE06": -0.92, "DD-PBE0": -1.56, "HISS": -1.63, "HSE06, relaxed": -0.98}}}, "search": "36 relaxations at neighbouring places, 20 NEBs and 20 saddles, some of which may be the same", "hops": [{"hop": "the O–O bond passes to another pair of O", "saddles_on_the_way": 1, "film's_change": {"furthest_move": "O by 1.89 Å", "move_over_0.5_Å": "2 O", "bonds_broken": "1 In–O and 1 Ga–O", "bonds_made": "2 In–O and 1 Ga–O"}, "saddle": {"its_unstable_mode_moves_most": "O", "bonds": ["O–O at 1.913 Å", "O–O at 2.012 Å"], "its_anions": [{"atom": "O", "its_metals_(and_how_many_O_each_has)": "In at 2.11 Å (7 O), In at 2.22 Å (6 O), In at 2.34 Å (6 O), In at 2.37 Å (7 O)", "Bader_charge_e": -1.01}, {"atom": "O", "its_metals_(and_how_many_O_each_has)": "Ga at 1.90 Å (5 O), Ga at 1.94 Å (4 O), In at 2.22 Å (6 O)", "Bader_charge_e": -1.08}, {"atom": "O", "its_metals_(and_how_many_O_each_has)": "In at 2.12 Å (7 O), In at 2.47 Å (7 O)", "Bader_charge_e": -0.72}], "moving_O's_metals": "In at 2.12 Å (7 O), In at 2.47 Å (7 O)", "atoms_within_3.5_Å_of_the_moving_O_xyz": "O 0.00 0.00 0.00; O 1.19 1.49 0.15; O -0.99 -1.75 -0.12; In 1.66 -0.35 -1.27; Ga 0.33 -1.97 1.28; Ga -2.22 -0.48 -0.84; In 0.16 1.46 1.99; O 0.13 -0.68 2.57; In -0.56 2.41 -1.10; O 1.74 -2.17 0.10; O 0.52 1.11 -2.50; O -2.62 0.05 1.33; O -2.38 1.30 -1.21; O -1.17 2.96 0.89; O -1.65 -1.11 -2.66; O 0.95 -1.78 -2.70", "imaginary_wavenumber_cm⁻¹": 284}, "end": {"it_is": "a peroxide ion", "bonds": ["O–O at 1.525 Å"], "its_anions": [{"atom": "O", "its_metals_(and_how_many_O_each_has)": "In at 2.14 Å (6 O), In at 2.27 Å (7 O), In at 2.40 Å (7 O)", "Bader_charge_e": -0.71}, {"atom": "O", "its_metals_(and_how_many_O_each_has)": "In at 2.12 Å (6 O), In at 2.13 Å (7 O), In at 2.46 Å (7 O)", "Bader_charge_e": -0.74}]}, "end_over_the_start_eV": {"r²SCAN": 0.55, "HSE06": 0.64, "DD-PBE0": 0.65, "HISS": 0.73, "HSE06, relaxed": 0.65}, "barrier_eV": {"r²SCAN": 1.1, "HSE06": 1.6, "DD-PBE0": 1.63, "HISS": 2.06, "HSE06, relaxed": 1.6}, "barrier's_range_across_methods": {"eV": 0.96, "percent_of_their_mean": 60}, "zero-point_change_eV": -0.09, "rates": {"100 °C": {"prefactor_THz": 110.0, "log10_of_the_rate_per_second": {"r²SCAN": -0.9, "HSE06": -7.6, "DD-PBE0": -8.0, "HISS": -13.8, "HSE06, relaxed": -7.6}, "range_in_decades": 12.9}, "250 °C": {"prefactor_THz": 73.0, "log10_of_the_rate_per_second": {"r²SCAN": 3.2, "HSE06": -1.5, "DD-PBE0": -1.8, "HISS": -6.0, "HSE06, relaxed": -1.6}, "range_in_decades": 9.2}, "400 °C": {"prefactor_THz": 60.0, "log10_of_the_rate_per_second": {"r²SCAN": 5.5, "HSE06": 1.8, "DD-PBE0": 1.6, "HISS": -1.6, "HSE06, relaxed": 1.8}, "range_in_decades": 7.2}}}], "barriers_of_the_other_hops_that_were_found,_in_r²SCAN_at_the_lower_cutoff_eV": [1.16, 1.45, 1.54, 1.61, 1.64, 1.75, 1.81, 1.85, 2.28], "notes": ["In r²SCAN, HSE06, DD-PBE0, HISS and relaxed HSE06, another charge's lowest form lies under the top of every hop that was found, so it may sooner change its charge in a film that has free electrons. Doing so in place may take more."]}], "note_on_the_runs": "A run of rough relaxations has up to four, with the time of all and the steps of the longest.", "run_times": ["rough r²SCAN relaxations of a search, in our DFT code, 15 runs (181 atoms): 476 to 2,802 s each on 4 vCPUs (AMD EPYC, AMD EPYC 9755, Intel Xeon).", "rough r²SCAN bands, with their saddles and descents, in our DFT code, 33 runs (181 atoms): 230 to 7,306 s each on 4 vCPUs (AMD EPYC, AMD EPYC 9755, Intel Xeon).", "r²SCAN saddle search and single point, in our DFT code, 3 runs (181 atoms): 414 to 683 s each on 8 vCPUs (AMD EPYC, Intel Xeon).", "single points in HSE06, DD-PBE0, HISS, with the search for lower states, in our DFT code, 6 runs (181 atoms): 40 to 51 s each on one H100.", "HSE06 saddle search and single point, in our DFT code, 3 runs (181 atoms): 31 to 38 s each on one H100.", "r²SCAN relaxation and single point, in our DFT code, 3 runs (181 atoms): 235 to 253 s each on 8 vCPUs (AMD EPYC).", "HSE06 relaxation and single point, in our DFT code, 3 runs (181 atoms): 21 to 23 s each on one H100.", "the whole cell's rough r²SCAN force constants, by finite differences, in our DFT code, 5 runs (181 atoms): 202 to 225 s each on one H100."]}